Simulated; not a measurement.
{"formula": "Sr10Si6F", "space_group": "I-42m", "property": "plasma frequency and Fermi velocity", "method": {"name": "r²SCAN", "program": "The DFT code and BoltzTraP2 26.3.1", "known_error": "In our tests on 28 metals, its plasma frequencies missed the measured ones by 13% in the median and were mostly too high, most of all in the magnets Fe and FeSn, at 1.7 and 2.6 times the measured."}, "notes": ["BoltzTraP2 interpolated the bands from 301 irreducible k-points. The sums over the Fermi surface are at 300 K, without spin–orbit coupling. The plasma frequency is Drude's, unscreened. All electrons are taken to have one mean free path λ, which isn't calculated. Correlations that make electrons heavier are left out.", "These are the figures of the magnetic order that is given, and can change much with that order."], "caution": "The crystal's structure or ground state is in some doubt; see the notes after the results.", "values": {"plasma_frequency_eV": 1.34, "rms_fermi_velocity_1e5_m_per_s": 2.28, "resistivity_times_mean_free_path_1e-16_ohm_m2": 70.7, "lowest_plasma_frequency_eV": 0.44, "highest_plasma_frequency_eV": 1.61, "resistivity_times_mean_free_path_along_best_axis_1e-16_ohm_m2": 49.3, "resistivity_times_mean_free_path_along_worst_axis_1e-16_ohm_m2": 531, "spin_polarisation_of_current_percent": -39}, "structure": {"cell": {"a": 8.056, "c": 15.779}, "sites": [["Sr", "4d", 0, 0.5, 0.25], ["Sr", "8i", 0.1691, 0.1691, 0.1004], ["Sr", "8i", 0.18, 0.18, 0.3905], ["Si", "4c", 0, 0.5, 0], ["Si", "8i", 0.1065, 0.1065, 0.7488], ["F", "2a", 0, 0, 0]], "relaxed_in": "r²SCAN", "starting_structure": "a guess, made by putting other elements into another crystal's structure, and relaxing or resizing it with learned potentials"}, "ground_state": {"method": "r²SCAN", "program": "dft", "energy_above_hull_meV_per_atom": 4, "magnetic_order": "ferromagnetic", "kind_of_order_is_decided_in_this_method": false}, "notes_on_the_results": {"notes": ["The plasma frequency is 1.61 eV in the ab plane and 0.44 along c, with a root mean square of 1.34.", "The resistivity times λ is 49.3 × 10⁻¹⁶ Ω m² in the ab plane and 531 along c, with a harmonic mean of 70.7.", "The mean plasma frequency is 0.74 eV for the majority spin and 1.12 eV for the minority spin, which add in squares. In these sums the two spins have 0.10 and 0.30 states per eV and atom, with root-mean-square velocities of 2.49 and 2.20 × 10⁵ m/s. With one relaxation time, the current's spin polarisation is 39%, in favour of the minority spin.", "The remaining notes are on the crystal's structure and ground state.", "The magnetic order is undecided, since a rougher run with opposed spins, which are slight within the atomic spheres, ended near or below parallel spins and wasn't followed up. DFT often gives a metal weak moments that the real one lacks, so this one's may not be real."]}, "run_times": {"this_property": ["r²SCAN single point with band energies, 7 runs (17 atoms, 200 k-points, spin-polarised): from 58 s (bands at 20 k-points) to 2.4 min (bands at 320 k-points) on 16 vCPUs (AMD EPYC), summing to 12 min.", "BoltzTraP2, band interpolation and Boltzmann transport, 4 runs (17 atoms, 10 bands): from 3 s (20 irreducible k-points) to 3 s (301 irreducible k-points) on 4 vCPUs (AMD EPYC), summing to 12 s.", "Together these used 3.1 vCPU-hours."]}}